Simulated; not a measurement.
{"property": "segregation of a dopant, solute or vacancy to a planar fault", "host": "ZnO", "host_structure": "wurtzite", "fault": "I2 stacking fault on (0 0 0 1)", "guest": "interstitial H, at a charge of +1", "series": ["Interstitials at the I2 stacking fault on (0 0 0 1) in wurtzite ZnO"], "definition": "A segregation energy is that of the cell with the guest at a site, less that with it at the reference, 11.5 Å from the fault's middle. A negative one means that the fault binds the guest. The cell has a uniform background of opposite charge, and no free carriers. The record is for this charge alone, which needn't be the stable one. The fault is polar: in r²SCAN an electron's potential energy steps by −0.168 eV across it, as the height rises towards the cation face. So a positive guest lies 0.168 eV higher anywhere above the fault, until free carriers screen the step. Its energies are shifted to count from the crystal on the other side, with the repeated cell's own field taken out. Every method takes r²SCAN's step, so they agree more than they otherwise would.", "method": "r²SCAN, with plane waves and PAW, in a fixed periodic cell of 240 sites, in which the faults lie 26 Å apart and the guest 11.2 Å from its images. The learned potential PET-MAD, which knows no charge, relaxed 32 starts, in the empty spheres and bonds near the fault and far from it. r²SCAN relaxed every atom from 26 starts, among them the potential's lowest forms, shaken and without symmetry. The plane waves faded out smoothly about a cutoff of 540 eV, with Gaussian smearing of 0.01 eV, and energies are taken to zero width. The k-mesh was 2×2×1, shifted off Γ. The DFT code's search for lower electronic states ran on each final structure, and included magnetic ones. HSE06 and PBEsol repeated the main sites as single points on r²SCAN's structures, at 510 and 510 eV. The structures were scaled by 0.999 for PBEsol, which brings the pure host to that functional's own volume. There is no spin–orbit coupling, and no vibration or temperature. Neighbours are listed out to 2.40 Å, or to 1.22 times the nearest one's distance if that is more.", "known_errors": "No segregation energy has been checked against a measurement. Wider or longer cells moved ten guests' energies by 0.003 eV (3%) on average, and at most by 0.019. A search with about three times the starts, and harder shakes, changed one of 32 cases drawn at random by over 0.01 eV: an interstitial H, by 0.08. None of those guests had a lone pair.", "segregation_energy_on_the_lowest_site_found_in_the_fault's_own_layers_eV": {"r2SCAN": 0.01, "HSE06": -0.005, "PBEsol": 0.02}, "agreement": "A method is within 0.01 of zero, so the sign is unsure. They span 0.025, or 214% of their mean size.", "lowest_site_near_the_fault": {"height_ang": -3.67, "segregation_energy_eV": {"r2SCAN": -0.014, "HSE06": -0.026, "PBEsol": -0.007}}, "sites": [{"height_ang": -0.87, "segregation_energy_eV": {"r2SCAN": 0.15}, "r2SCAN": {"neighbours_ang": "1 O at 0.979, 1 O at 2.144, 1 Zn at 2.148, 2 Zn at 2.210, 2 O at 2.334", "bader_charge_e": 0.58, "gap_on_a_mesh_that_misses_the_band_edges_eV": 1.6}}, {"height_ang": 1.04, "segregation_energy_eV": {"r2SCAN": 0.114}, "r2SCAN": {"neighbours_ang": "1 O at 0.977, 3 Zn at 2.198, 3 O at 2.241", "bader_charge_e": 0.57, "gap_on_a_mesh_that_misses_the_band_edges_eV": 1.63}}, {"height_ang": -1.06, "segregation_energy_eV": {"r2SCAN": 0.01, "HSE06": -0.005, "PBEsol": 0.02}, "r2SCAN": {"neighbours_ang": "1 O at 0.965, 1 Zn at 2.091", "bader_charge_e": 0.52, "gap_on_a_mesh_that_misses_the_band_edges_eV": 1.66}}, {"height_ang": -1.59, "segregation_energy_eV": {"r2SCAN": 0.061}, "r2SCAN": {"neighbours_ang": "1 O at 0.978, 3 Zn at 2.195, 3 O at 2.246", "bader_charge_e": 0.58, "gap_on_a_mesh_that_misses_the_band_edges_eV": 1.67}}, {"height_ang": 1.6, "segregation_energy_eV": {"r2SCAN": 0.232}, "r2SCAN": {"neighbours_ang": "1 O at 0.970, 1 Zn at 2.059, 1 O at 2.275, 2 Zn at 2.343", "bader_charge_e": 0.53, "gap_on_a_mesh_that_misses_the_band_edges_eV": 1.6}}, {"height_ang": 1.78, "segregation_energy_eV": {"r2SCAN": 0.242}, "r2SCAN": {"neighbours_ang": "1 O at 0.979, 1 Zn at 2.160, 1 O at 2.176, 2 Zn at 2.201, 2 O at 2.313", "bader_charge_e": 0.58, "gap_on_a_mesh_that_misses_the_band_edges_eV": 1.57}}, {"height_ang": 2.38, "segregation_energy_eV": {"r2SCAN": 0.286}, "r2SCAN": {"neighbours_ang": "1 O at 0.963, 1 Zn at 2.047", "bader_charge_e": 0.51, "gap_on_a_mesh_that_misses_the_band_edges_eV": 1.56}}, {"height_ang": -2.91, "segregation_energy_eV": {"r2SCAN": 0.16}, "r2SCAN": {"neighbours_ang": "1 O at 0.963, 1 Zn at 2.029, 1 Zn at 2.372", "bader_charge_e": 0.51, "gap_on_a_mesh_that_misses_the_band_edges_eV": 1.61}}, {"height_ang": -3.32, "segregation_energy_eV": {"r2SCAN": 0.162}, "r2SCAN": {"neighbours_ang": "1 O at 0.977, 2 Zn at 2.161, 1 Zn at 2.232, 2 O at 2.248", "bader_charge_e": 0.56, "gap_on_a_mesh_that_misses_the_band_edges_eV": 1.62}}, {"height_ang": 3.47, "segregation_energy_eV": {"r2SCAN": 0.389}, "r2SCAN": {"neighbours_ang": "1 O at 0.976, 4 Zn at 2.162, 3 O at 2.322", "bader_charge_e": 0.55, "gap_on_a_mesh_that_misses_the_band_edges_eV": 1.59}}, {"height_ang": -3.67, "segregation_energy_eV": {"r2SCAN": -0.014, "HSE06": -0.026, "PBEsol": -0.007}, "r2SCAN": {"neighbours_ang": "1 O at 0.964, 1 Zn at 2.086", "bader_charge_e": 0.52, "gap_on_a_mesh_that_misses_the_band_edges_eV": 1.71}}, {"height_ang": -4.37, "segregation_energy_eV": {"r2SCAN": 0.238}, "r2SCAN": {"neighbours_ang": "1 O at 0.976, 4 Zn at 2.162, 3 O at 2.322", "bader_charge_e": 0.55, "gap_on_a_mesh_that_misses_the_band_edges_eV": 1.7}}, {"height_ang": 4.53, "segregation_energy_eV": {"r2SCAN": 0.334}, "r2SCAN": {"neighbours_ang": "1 O at 0.977, 2 Zn at 2.155, 1 Zn at 2.238, 2 O at 2.243", "bader_charge_e": 0.56, "gap_on_a_mesh_that_misses_the_band_edges_eV": 1.56}}, {"height_ang": 10.11, "segregation_energy_eV": {"r2SCAN": 0.317}, "r2SCAN": {"neighbours_ang": "1 O at 0.963, 1 Zn at 2.044, 1 Zn at 2.360", "bader_charge_e": 0.52, "gap_on_a_mesh_that_misses_the_band_edges_eV": 1.61}}, {"height_ang": -10.76, "segregation_energy_eV": {"r2SCAN": 0.149}, "r2SCAN": {"neighbours_ang": "1 O at 0.964, 1 Zn at 2.045, 1 Zn at 2.359", "bader_charge_e": 0.52, "gap_on_a_mesh_that_misses_the_band_edges_eV": 1.71}}, {"height_ang": -11.13, "segregation_energy_eV": {"r2SCAN": 0.16}, "r2SCAN": {"neighbours_ang": "1 O at 0.977, 2 Zn at 2.156, 1 Zn at 2.238, 2 O at 2.248", "bader_charge_e": 0.56, "gap_on_a_mesh_that_misses_the_band_edges_eV": 1.7}}, {"height_ang": 11.29, "segregation_energy_eV": {"r2SCAN": 0.404}, "r2SCAN": {"neighbours_ang": "1 O at 0.976, 4 Zn at 2.162, 2 O at 2.319, 1 O at 2.326", "bader_charge_e": 0.55, "gap_on_a_mesh_that_misses_the_band_edges_eV": 1.64}}, {"height_ang": -11.5, "role": "the reference", "stands_at_eV": 0.0, "r2SCAN": {"neighbours_ang": "1 O at 0.964, 1 Zn at 2.079", "bader_charge_e": 0.52, "gap_on_a_mesh_that_misses_the_band_edges_eV": 1.7}}, {"height_ang": 11.97, "segregation_energy_eV": {"r2SCAN": 0.168}, "r2SCAN": {"neighbours_ang": "1 O at 0.964, 1 Zn at 2.079", "bader_charge_e": 0.52, "gap_on_a_mesh_that_misses_the_band_edges_eV": 1.65}}], "clean_fault_r2SCAN": {"energy_mJ_per_m2": 68.4, "expansion_along_the_normal_ang": 0.025, "volume_for_each_site_ang3": 11.82}, "perfect_crystal_r2SCAN": {"space_group": "P6_3mc (186)", "unstrained_cell_to_which_the_indices_refer": {"a_ang": 3.236, "b_ang": 3.236, "c_ang": 5.212, "alpha": 90.0, "beta": 90.0, "gamma": 120.0}, "bulk_modulus_at_fixed_shape_and_sites_GPa": 150, "unstrained_gap_eV": 1.26}, "structures_r2SCAN": {"about": "The atoms are those nearest the guest, in Å from it, with z along the fault's normal.", "cell_ang": [[9.707, -5.604, 0.0], [0.0, 11.208, 0.0], [-1.618, -0.934, 26.083]], "at_a_height_of_-1.06_ang": ["H 0.000 0.000 0.000", "O -0.001 -0.002 0.965", "Zn -0.002 -0.004 -2.091", "Zn 1.729 0.996 1.455", "Zn -1.731 0.996 1.454", "Zn -0.001 -2.000 1.454", "O -0.001 1.902 -1.938", "O 1.649 -0.956 -1.939", "O -1.652 -0.956 -1.940", "O 1.614 2.801 0.727", "O 3.234 -0.006 0.727", "O -1.616 2.801 0.727", "O -3.236 -0.005 0.727", "O 1.619 -2.804 0.727", "O -1.621 -2.803 0.726", "Zn 1.626 2.803 -1.252", "Zn -1.628 2.803 -1.252", "Zn 3.242 0.003 -1.253", "Zn -3.245 0.003 -1.253", "Zn 1.616 -2.815 -1.253", "Zn -1.618 -2.815 -1.253"], "at_the_reference": ["H 0.000 0.000 0.000", "O -0.001 0.000 0.964", "Zn -0.001 0.000 -2.079", "Zn 1.726 -0.997 1.460", "Zn -0.001 1.994 1.460", "Zn -1.727 -0.997 1.460", "O 1.648 -0.952 -1.924", "O -0.001 1.904 -1.924", "O -1.650 -0.952 -1.924", "O 1.617 2.801 0.736", "O 3.234 0.001 0.736", "O 1.616 -2.802 0.736", "O -1.618 -2.802 0.736", "O -3.235 0.001 0.736", "O -1.619 2.801 0.736", "Zn 1.624 2.806 -1.239", "Zn 3.242 0.004 -1.239", "Zn 1.617 -2.810 -1.239", "Zn -1.619 -2.811 -1.239", "Zn -3.244 0.004 -1.239", "Zn -1.626 2.806 -1.239"]}, "run_times": ["r²SCAN relaxation of the perfect crystal, in the DFT code (4 atoms): 13 s on 8 vCPUs (AMD EPYC).", "r²SCAN relaxation of a fault, with single points of it and of the perfect crystal, in the DFT code, 2 runs (20 to 36 atoms): 61 to 100 s each on 16 vCPUs (AMD EPYC).", "a search of a guest's sites and forms on the learned potential PET-MAD (240 atoms): 246 s on 16 vCPUs (AMD EPYC).", "r²SCAN runs of the wide cell without a guest, in the DFT code, 2 runs (240 atoms): 29 to 207 s each on 16 vCPUs (AMD EPYC).", "r²SCAN relaxation and single point of a guest at one site, in the DFT code, 26 runs (241 atoms): 461 to 2,328 s each on 16 vCPUs (AMD EPYC, Intel Xeon).", "HSE06 single points on r²SCAN's structures, in the DFT code (241 atoms): 90 s on one H100.", "PBEsol search for the perfect crystal's volume, in the DFT code (4 atoms): 4 s on 8 vCPUs (AMD EPYC).", "PBEsol single points on r²SCAN's structures, in the DFT code, 3 runs (241 atoms): 242 to 255 s each on 16 vCPUs (AMD EPYC)."]}